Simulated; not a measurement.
{"formula": "CuMnSe2", "space_group": "P-42m", "property": "magnetocrystalline anisotropy and orbital moments", "method": {"name": "r²SCAN with spin–orbit coupling, in the projected form, by second variation, summed by tetrahedra, without the spins' canting", "program": "dft", "known_error": "On 20 ferromagnetic metals in our tests, given their measured structures and orders, it had the measured easy direction for 16 and the anisotropy constant within a factor of two for 10, but another order can reverse its sign. r²SCAN has no unique form for spins that can tilt. On 60 random magnets with small cells, in the DFT code but with smearing, older PAW data and coarser k-meshes, the spin–orbit part in its multicollinear form, which we trust less, differed from the projected form's by a median of 21%, and had the other sign for 6."}, "notes": ["The anisotropy field is 2K/M, the magnetic hardness is √(K/μ₀M²), and the bound on the energy product is for a coercivity as large as that field.", "The anisotropy is for 0 K, and includes the dipolar energy. We haven't tested the orbital moments against measurements.", "An element's sites are numbered as they come in the structure.", "The remaining notes are on the crystal's structure and ground state.", "Without a U, r²SCAN can turn an insulating sulfide or selenide with moments into a metal, as r²SCAN did GaV₄S₈ in our tests, though most such metals had no gap in HSE06 either.", "r²SCAN can give a metal moments that are too large, or that the real one lacks, and can choose the wrong order."], "structure": {"cell": {"a": 5.75, "c": 5.426}, "sites": [["Cu", "1a", 0, 0, 0], ["Cu", "1c", 0, 0, 0.5], ["Mn", "2e", 0.5, 0, 0], ["Se", "4n", 0.2501, 0.2501, 0.2602]], "relaxed_in": "r²SCAN", "starting_structure": "a guess, made by putting other elements into another crystal's structure, and relaxing or resizing it with learned potentials"}, "values": {"anisotropy_constant_MJ_per_m3": 0.59, "anisotropy_energy_meV_per_magnetic_atom": 0.33, "easy_axis": "c", "direction_is_clear_of_the_k_point_error": true, "anisotropy_field_T": 2.9, "magnetic_hardness_parameter": 1.66, "bound_on_the_energy_product_kJ_per_m3": 54, "spin_magnetisation_T": 0.52, "orbital_moments_μB": {"spins along c": {"Cu1": -0.002, "Cu2": 0.015, "Mn": 0.024, "Se": 0.016}, "spins along a": {"Cu1": 0.004, "Cu2": 0.012, "Mn": 0.02, "Se": 0.014}}}, "ground_state": {"method": "r²SCAN", "program": "dft", "energy_above_hull_meV_per_atom": 57, "magnetic_order": "ferromagnetic"}, "notes_on_the_results": {"notes": ["Spin–orbit coupling is added to the collinear state by second variation. In r²SCAN the spin moments within atomic spheres are Cu1 −0.10, Cu2 −0.19, Mn 4.00, Se −0.09 μB.", "The easy axis is c. Spins at right angles to it, along a, cost 0.331 meV per magnetic atom more, so K = 0.59 MJ/m³, to within about 0.07 from the k-points and how they are summed.", "In meV per magnetic atom, the energy along a less that along c is made of +0.277 from spin–orbit coupling in second variation with smearing, +0.080 from removing the smearing and −0.025 from the dipolar fields between the atoms (without a sample's shape). Half the change in each element's spin–orbit energy is Cu −0.136, Mn +0.033, Se +0.365. That splits what two elements cause together equally between them, and would add up to the first part if second order were exact.", "Orbital moments are means over a site's atoms, projected on orthogonalised (Löwdin) atomic orbitals, in second variation, and positive where parallel to the atom's spin.", "The dipolar part is summed over the spin density of the run without spin–orbit coupling. It leaves out each atom's field on itself, taking an atom to be all the points that lie nearest to it. With touching spheres as the atoms, it would be −0.022 meV per magnetic atom, in place of −0.025.", "In its projected form, r²SCAN sees the spin density only along the direction that is being tested, so a tilt of the spins away from that direction has no exchange field. Symmetry lets the spins cant when they lie along some of these directions. The projected form leaves out the energy of that canting, which can exceed the whole anisotropy, and reverse its sign.", "The finest k-mesh has 6,750 points. The directions' energies are summed on it by tetrahedra, which have no smearing but converge more slowly with the k-mesh. The density, the spin and orbital moments and the elements' shares have a Gaussian smearing of 0.1 eV. The PAW data and the cutoff, of 528 eV, are the defaults of the DFT code."]}, "run_times": {"this_property": ["r²SCAN single point (8 atoms, 250 k-points, spin-polarised): 32 s on 4 vCPUs (Intel Xeon).", "NumPy and SciPy, dipolar sum over the spin density: 5 s on 4 vCPUs (Intel Xeon).", "r²SCAN single point with force-theorem magnetic anisotropy, continued from the converged state, 2 runs (8 atoms, 250 k-points, spin-polarised): 4.2 min (2,000-point k-mesh for the non-self-consistent bands) and 8.3 min (6,750-point k-mesh for the non-self-consistent bands) on 4 vCPUs (Intel Xeon).", "Together these used 53 vCPU-minutes."]}}